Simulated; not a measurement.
{"material": "amorphous Si₈₅Mg₁₀Y₅ oxynitride with 30% N", "family": "silicate, aluminate and oxynitride glasses", "design": {"Al": 0, "Mg": 10, "Sr": 0, "La": 0, "Y": 5, "Sc": 0, "Ta": 0, "Ti": 0, "nitrogen": 30}, "nominal_atomic_percent": {"Si": 32.31, "Mg": 3.8, "Y": 1.9, "O": 43.39, "N": 18.59}, "method": "One small cell of this glass, which a learned potential quenched from the melt. r²SCAN in the DFT code relaxed the atoms without spin, in a cell whose volume the potential had set, and HSE06 was run on the result. A gap lies between a cell's highest filled and lowest empty levels at Γ, so tail and defect states count. The formation energy is from the elements' crystals and O₂ and N₂ molecules, with no correction. The quench is many orders of magnitude faster than any real melt's, and the glass has no hydrogen or pores, so a deposited film may be denser or lighter. This composition may crystallise, unmix or lose nitrogen when it is really melted.", "check_against_measurements": "None of these values has been checked against measurements.", "atoms_in_the_cell": {"Mg": 3, "N": 15, "O": 34, "Si": 26, "Y": 1}, "shows_crystalline_order": false, "formation_energy_ev_per_atom": -2.277, "r2scan_gap_ev": 4.087, "hse06_gap_ev": 5.033, "relaxation": {"converged": true, "steps": 4, "energy_change_ev": -0.078, "largest_force_left_ev_per_angstrom": 0.072}, "structure_from_the_learned_potential": {"cubic_cell_side_angstrom": 10.076, "positions_angstrom": {"Mg": [[9.218, 5.952, 7.763], [0.639, 4.239, 4.853], [4.292, 8.727, 1.886]], "N": [[6.22, 4.742, 2.121], [3.569, 9.542, 6.858], [9.039, 4.779, 1.455], [4.736, 2.992, 0.444], [5.796, 6.294, 4.573], [8.937, 3.176, 4.519], [7.453, 8.21, 5.899], [8.072, 6.427, 3.522], [8.255, 10.058, 0.483], [2.275, 6.76, 1.04], [3.419, 4.543, 2.376], [5.232, 0.238, 0.994], [8.543, 7.784, 8.46], [0.08, 1.042, 2.786], [2.171, 9.199, 2.081]], "O": [[7.343, 0.59, 6.618], [9.849, 1.002, 5.74], [1.697, 3.028, 3.831], [6.378, 3.349, 5.507], [4.179, 1.925, 5.939], [3.535, 6.922, 6.278], [2.483, 5.215, 8.679], [3.0, 1.018, 9.654], [2.949, 1.71, 2.078], [0.629, 8.876, 9.832], [8.461, 2.861, 7.146], [6.468, 9.272, 8.769], [7.794, 2.365, 1.843], [9.712, 2.266, 0.246], [3.359, 7.681, 8.839], [1.471, 3.708, 1.105], [4.529, 5.637, 0.137], [0.068, 4.559, 9.049], [3.23, 6.639, 3.825], [0.858, 5.703, 3.231], [7.984, 5.381, 6.147], [0.665, 5.096, 6.66], [9.524, 0.361, 8.176], [4.016, 4.522, 5.584], [9.902, 7.508, 1.765], [7.917, 0.462, 4.12], [6.562, 1.611, 9.096], [5.607, 7.4, 7.534], [5.681, 7.445, 2.097], [1.635, 2.793, 7.693], [7.116, 3.997, 9.827], [5.254, 3.557, 7.821], [5.416, 9.924, 4.83], [2.726, 0.4, 4.363]], "Si": [[9.235, 1.508, 4.242], [8.782, 1.25, 6.992], [2.33, 3.252, 2.415], [5.899, 3.061, 9.231], [9.434, 6.13, 2.501], [4.058, 7.997, 7.369], [4.057, 1.416, 0.693], [3.964, 0.358, 5.479], [6.374, 6.285, 2.912], [7.008, 9.79, 5.257], [1.217, 8.177, 1.158], [9.151, 9.163, 9.304], [8.997, 1.3, 1.377], [7.38, 6.641, 5.131], [4.73, 4.488, 1.284], [7.523, 3.934, 1.366], [0.017, 3.84, 0.453], [7.938, 3.674, 5.762], [1.342, 4.336, 7.934], [3.148, 6.298, 9.676], [4.928, 3.33, 6.228], [1.857, 0.512, 2.944], [6.563, 0.235, 10.009], [7.047, 8.175, 7.706], [4.178, 6.081, 5.074], [2.44, 5.953, 2.589]], "Y": [[1.901, 0.7, 7.974]]}}, "structure_relaxed_by_dft": {"cubic_cell_side_angstrom": 10.076, "positions_angstrom": {"Mg": [[9.226, 5.953, 7.769], [0.633, 4.234, 4.865], [4.31, 8.726, 1.867]], "N": [[6.224, 4.743, 2.11], [3.568, 9.543, 6.871], [9.033, 4.768, 1.456], [4.737, 2.999, 0.44], [5.793, 6.272, 4.582], [8.937, 3.188, 4.511], [7.454, 8.203, 5.887], [8.057, 6.428, 3.512], [8.256, 10.06, 0.475], [2.261, 6.763, 1.042], [3.428, 4.55, 2.386], [5.221, 0.248, 0.99], [8.534, 7.796, 8.455], [0.089, 1.054, 2.794], [2.164, 9.204, 2.065]], "O": [[7.348, 0.582, 6.593], [9.845, 1.008, 5.732], [1.722, 3.047, 3.868], [6.376, 3.346, 5.499], [4.182, 1.912, 5.94], [3.531, 6.908, 6.29], [2.501, 5.223, 8.67], [2.981, 1.038, 9.679], [2.952, 1.717, 2.094], [0.627, 8.878, 9.831], [8.461, 2.851, 7.138], [6.455, 9.288, 8.766], [7.775, 2.349, 1.819], [9.716, 2.274, 0.249], [3.369, 7.683, 8.843], [1.468, 3.707, 1.142], [4.528, 5.654, 0.144], [0.096, 4.564, 9.061], [3.215, 6.626, 3.843], [0.854, 5.683, 3.215], [8.004, 5.381, 6.129], [0.673, 5.108, 6.674], [9.53, 0.369, 8.172], [4.004, 4.505, 5.588], [9.882, 7.506, 1.761], [7.918, 0.458, 4.1], [6.552, 1.612, 9.114], [5.618, 7.409, 7.522], [5.651, 7.419, 2.113], [1.681, 2.818, 7.656], [7.107, 4.003, 9.813], [5.246, 3.544, 7.815], [5.424, 9.902, 4.839], [2.729, 0.385, 4.353]], "Si": [[9.227, 1.517, 4.239], [8.782, 1.241, 6.981], [2.34, 3.256, 2.448], [5.896, 3.063, 9.222], [9.428, 6.121, 2.499], [4.061, 7.992, 7.37], [4.056, 1.427, 0.705], [3.979, 0.345, 5.482], [6.359, 6.268, 2.921], [7.02, 9.78, 5.239], [1.199, 8.175, 1.166], [9.145, 9.165, 9.302], [8.995, 1.302, 1.373], [7.372, 6.638, 5.123], [4.727, 4.493, 1.279], [7.514, 3.932, 1.358], [0.031, 3.843, 0.461], [7.936, 3.665, 5.757], [1.362, 4.342, 7.93], [3.152, 6.303, 9.68], [4.926, 3.318, 6.223], [1.853, 0.51, 2.941], [6.557, 0.24, 10.019], [7.042, 8.203, 7.703], [4.176, 6.065, 5.085], [2.436, 5.956, 2.59]], "Y": [[1.924, 0.719, 7.993]]}}, "run_times": ["a learned potential's quench at 7 K/ps in LAMMPS, 4 melts to a run, 4 runs (400 to 402 atoms): 4,256 to 4,359 s each on 4 vCPUs (AMD EPYC).", "a learned potential's quench of 6 small cells in LAMMPS (79 atoms): 311 s on 4 vCPUs (AMD EPYC).", "r²SCAN relaxation, 6 runs (76 to 79 atoms): 21 to 129 s each on 16 vCPUs (Intel Xeon).", "r²SCAN single point, 6 runs (76 to 79 atoms): 6 to 16 s each on 16 vCPUs (Intel Xeon).", "HSE06 single point, 6 runs (76 to 79 atoms): 17 to 39 s each on 16 vCPUs (Intel Xeon)."]}